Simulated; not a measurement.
{"formula": "Pt9Ag3B5", "space_group": "P-62m", "property": "orbital make-up of the electronic states", "method": {"name": "r²SCAN, with Löwdin's projections of the states", "program": "our DFT code", "known_error": "In our tests on 61 crystals, our DFT code and VASP agreed within 0.05 eV on a centre and 1 point on a share nine times in ten, but another choice of orbitals often changes a share by 10 to 60% of itself, and typically moves a centre by 0.1 eV, or by 0.3 for an early metal's d and 0.7 for a metal's p."}, "notes": ["Our DFT code projects the states on free atoms' orbitals, made orthogonal by Löwdin's method, and our own script averages over energy, so counts and shares are approximate.", "A shell's centre is the mean energy of the middle 80% of its filled states, over all its element's atoms, and its marks are the means around their 10% and 90% points. Its count includes its share of the bonds, so a formally empty shell has one too.", "Energies are from the Fermi level, and states are counted down to −12 eV, or −17 for B 2p. A shell may have gaps between its marks, so its centre is a mean and needn't be a level. Weight in a distant band can pull a mark far out, and the centre too.", "Densities of states are of both spins, and are converged to about 5%, except beside narrow peaks and in dips. Those at the Fermi level are averaged over about 0.1 eV, so beside a steep edge they take in its tail.", "The rest of the states lies in shells that aren't named, such as most elements' outer s, or in no orbital, as between the atoms. Most metals' empty p shells aren't projected on, so their neighbours' counts and shares take in part of that weight.", "These states are calculated without spin–orbit coupling, which would split Pt 5d."], "structure": {"cell": {"a": 9.462, "c": 2.864}, "sites": [["Pt", "3f", 0.1701, 0, 0], ["Pt", "6k", 0.2028, 0.7435, 0.5], ["Ag", "3f", 0.4599, 0, 0], ["B", "2c", "1/3", "2/3", 0], ["B", "3g", 0.8026, 0, 0.5]], "relaxed_in": "r²SCAN", "starting_structure": "a guess, made by putting other elements into another crystal's structure, and relaxing or resizing it with learned potentials"}, "values": {"filled_shells": {"Pt 5d": {"electrons_per_atom": 8.9, "centre_eV": -3.95, "lower_mark_eV": -6.9, "upper_mark_eV": -1.5}, "Ag 4d": {"electrons_per_atom": 9.8, "centre_eV": -4.59, "lower_mark_eV": -6.3, "upper_mark_eV": -2.2}, "B 2p": {"electrons_per_atom": 2.5, "centre_eV": -5.23, "lower_mark_eV": -8.1, "upper_mark_eV": -1.2}}, "states_at_the_fermi_level_per_eV_per_atom": 0.22, "mean_states_per_eV_per_atom_in_ranges_from_the_fermi_level": {"−1.5 to 0 eV": 0.48, "−0.3 to 0 eV": 0.22, "0 to 0.3 eV": 0.25, "0 to 1.5 eV": 0.28}, "shares_at_the_fermi_level_percent": {"Pt 5d": 50, "B 2p": 24, "Ag 4d": 4, "the rest": 22}, "states_at_the_fermi_level_per_eV_per_atom_of_its_element": {"Pt 5d": 0.21, "Ag 4d": 0.055, "B 2p": 0.18}}, "ground_state": {"method": "r²SCAN", "program": "our DFT code", "energy_above_hull_meV_per_atom": 78, "magnetic_order": "none"}, "notes_on_the_results": {"notes": ["Within 1.5 eV of the Fermi level the density of states, per eV and atom and averaged over about 0.1 eV, is highest (0.98) at −1.35 eV. Within 1.5 eV of the Fermi level it is lowest (0.20) at +1.15 eV."]}, "run_times": {"this_property": ["Our DFT code, r²SCAN single point with density of states (17 atoms, 300 k-points, 1,472-point k-mesh for the density of states): 82 s on 16 vCPUs (Intel Xeon)."]}}